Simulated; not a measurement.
{"formula": "Fr2LiVS4", "space_group": "Fddd", "property": "Bader charges", "method": {"name": "r²SCAN+rVV10, with Bader's analysis of the density", "program": "our DFT code", "known_error": "In our tests on over 100 crystals, our DFT code's and VASP's mean charges of an element differed by 0.01 e in the median, and by about 0.3 e at most, in perchlorates, where our DFT code's match a calculation with all the electrons."}, "notes": ["A Bader charge is not an oxidation state: in a salt it's usually smaller, and in an alloy it also counts how the atoms share the space.", "Our own script averages the atoms' charges, and gives any maximum of the density on a bond between two like atoms of a non-metal or metalloid to those atoms.", "The values leave out spin–orbit coupling.", "The remaining notes are on the crystal's structure and ground state.", "Nearly all the compounds of Fr from which the hull is built are copies of like elements' compounds, so a missing competing phase is likelier than usual.", "The gap in r²SCAN+rVV10 is typically 20 to 30% too narrow, by our tests."], "structure": {"origin_choice": 2, "cell": {"a": 5.849, "b": 13.879, "c": 24.68}, "sites": [["Fr", "16g", 0.125, 0.125, 0.4477], ["Li", "8a", 0.125, 0.125, 0.125], ["V", "8b", 0.125, 0.125, 0.625], ["S", "32h", 0.092, 0.2866, 0.9247]], "relaxed_in": "r²SCAN+rVV10", "starting_structure": "a guess, made by putting other elements into another crystal's structure, with its cell estimated from like compounds, by learned potentials and a fit to DFT's volumes"}, "values": {"mean_charges_e": {"Fr": 0.84, "Li": 0.87, "V": 1.61, "S": -1.04}, "mean_basin_volumes_Å3": {"Fr": 43.1, "Li": 3.5, "V": 9.6, "S": 37.2}}, "ground_state": {"method": "r²SCAN+rVV10", "program": "our DFT code", "energy_above_hull_meV_per_atom": 0, "magnetic_order": "none"}, "run_times": {"this_property": ["Our DFT code, r²SCAN+rVV10 single point with Bader charges (16 atoms, 80 k-points): 24 s on 16 vCPUs (Intel Xeon)."]}}